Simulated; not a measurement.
{"property": "segregation of a dopant, solute or vacancy to a planar fault", "host": "ZnSe", "host_structure": "zinc-blende", "fault": "coherent twin boundary on (1 1 1)", "guest": "I on a site of Se, at a charge of +1", "series": ["Guests on sites of Se at the coherent twin boundary on (1 1 1) in zinc-blende ZnSe"], "definition": "A segregation energy is that of the cell with the guest at a site, less that with it at the reference, 7.8 Å from the fault's middle. A negative one means that the fault binds the guest. The twin is a rotated one, which keeps the crystal's polarity. The cell has a uniform background of opposite charge, and no free carriers. The record is for this charge alone, which needn't be the stable one. The fault is polar: in r²SCAN an electron's potential energy steps by +0.006 eV across it, as the height rises towards the cation face. So a positive guest lies 0.006 eV higher anywhere below the fault, until free carriers screen the step. Its energies are shifted to count from the crystal on the other side, with the repeated cell's own field taken out. Every method takes r²SCAN's step, so they agree more than they otherwise would.", "method": "r²SCAN, with plane waves and PAW, in a fixed periodic cell of 240 sites, in which the faults lie 16 Å apart and the guest 13.9 Å from its images. The learned potential PET-MAD, which knows no charge, relaxed 20 starts, with the guest or its neighbours pushed off each site. r²SCAN relaxed every atom, from each ideal site, shaken and without symmetry. The plane waves faded out smoothly about a cutoff of 450 eV, with Gaussian smearing of 0.01 eV, and energies are taken to zero width. The k-mesh was 2×2×1, shifted off Γ. The DFT code's search for lower electronic states ran on each final structure, and included magnetic ones. HSE06 and PBEsol repeated the main sites as single points on r²SCAN's structures, at 300 and 300 eV. The structures were scaled by 0.994 for PBEsol, which brings the pure host to that functional's own volume. There is no spin–orbit coupling, and no vibration or temperature. Neighbours are listed out to 2.99 Å, or to 1.22 times the nearest one's distance if that is more.", "known_errors": "No segregation energy has been checked against a measurement. Wider or longer cells moved ten guests' energies by 0.003 eV (3%) on average, and at most by 0.019. A search with about three times the starts, and harder shakes, changed one of 32 cases drawn at random by over 0.01 eV: an interstitial H, by 0.08. None of those guests had a lone pair.", "segregation_energy_on_the_site_nearest_the_fault's_middle_eV": {"r2SCAN": -0.013, "HSE06": -0.008, "PBEsol": -0.013}, "agreement": "A method is within 0.01 of zero, so the sign is unsure. They span 0.005, or 44% of their mean size.", "sites": [{"height_ang": 1.23, "segregation_energy_eV": {"r2SCAN": -0.013, "HSE06": -0.008, "PBEsol": -0.013}, "r2SCAN": {"without_the_guest": {"stacking": "hexagonal", "neighbours_ang": "3 Zn at 2.454, 1 Zn at 2.459", "bader_charge_e": -0.84}, "neighbours_ang": "3 Zn at 2.788, 1 Zn at 2.800", "move_off_the_site_ang": 0.0, "bader_charge_e": -0.45, "gap_on_a_mesh_that_misses_the_band_edges_eV": 2.36}}, {"height_ang": -2.05, "segregation_energy_eV": {"r2SCAN": 0.001, "HSE06": 0.003, "PBEsol": 0.0}, "r2SCAN": {"without_the_guest": {"stacking": "cubic", "neighbours_ang": "4 Zn at 2.455", "bader_charge_e": -0.84}, "neighbours_ang": "3 Zn at 2.789, 1 Zn at 2.795", "move_off_the_site_ang": 0.01, "bader_charge_e": -0.45, "gap_on_a_mesh_that_misses_the_band_edges_eV": 2.36}}, {"height_ang": 4.5, "segregation_energy_eV": {"r2SCAN": -0.002}, "r2SCAN": {"without_the_guest": {"stacking": "cubic", "neighbours_ang": "4 Zn at 2.454", "bader_charge_e": -0.84}, "neighbours_ang": "3 Zn at 2.785, 1 Zn at 2.802", "move_off_the_site_ang": 0.01, "bader_charge_e": -0.44, "gap_on_a_mesh_that_misses_the_band_edges_eV": 2.36}}, {"height_ang": -5.32, "segregation_energy_eV": {"r2SCAN": 0.006}, "r2SCAN": {"without_the_guest": {"stacking": "cubic", "neighbours_ang": "4 Zn at 2.454", "bader_charge_e": -0.84}, "neighbours_ang": "3 Zn at 2.786, 1 Zn at 2.796", "move_off_the_site_ang": 0.0, "bader_charge_e": -0.44, "gap_on_a_mesh_that_misses_the_band_edges_eV": 2.36}}, {"height_ang": 7.77, "role": "the reference", "stands_at_eV": 0.0, "r2SCAN": {"without_the_guest": {"stacking": "cubic", "neighbours_ang": "4 Zn at 2.454", "bader_charge_e": -0.84}, "neighbours_ang": "3 Zn at 2.786, 1 Zn at 2.797", "move_off_the_site_ang": 0.0, "bader_charge_e": -0.44, "gap_on_a_mesh_that_misses_the_band_edges_eV": 2.36}}], "clean_fault_r2SCAN": {"energy_mJ_per_m2": 9.2, "expansion_along_the_normal_ang": 0.012, "volume_for_each_site_ang3": 22.76}, "perfect_crystal_r2SCAN": {"space_group": "F-43m (216)", "unstrained_cell_to_which_the_indices_refer": {"a_ang": 5.667, "b_ang": 5.667, "c_ang": 5.667, "alpha": 90.0, "beta": 90.0, "gamma": 90.0}, "bulk_modulus_at_fixed_shape_and_sites_GPa": 65, "unstrained_gap_eV": 1.88}, "structures_r2SCAN": {"about": "The atoms are those nearest the guest, in Å from it, with z along the fault's normal.", "cell_ang": [[12.021, -6.94, 0.0], [0.0, 13.88, 0.0], [0.0, 0.0, 32.739]], "at_a_height_of_1.23_ang": ["I 0.000 0.000 0.000", "Zn 2.273 1.312 0.940", "Zn 0.000 -2.625 0.940", "Zn -2.273 1.312 0.940", "Zn 0.000 0.000 -2.800", "Se 2.015 3.512 -0.007", "Se 4.049 -0.011 -0.007", "Se -2.034 -3.501 -0.007", "Se 2.034 -3.501 -0.007", "Se -4.049 -0.011 -0.007", "Se -2.015 3.512 -0.007", "Se 2.016 1.164 3.327", "Se 0.000 -2.327 3.326", "Se -2.016 1.164 3.327", "Se 2.037 1.176 -3.317", "Se 0.000 -2.352 -3.317", "Se -2.037 1.176 -3.317"], "at_the_reference": ["I 0.000 0.000 0.000", "Zn 2.271 1.311 0.939", "Zn 0.000 -2.623 0.939", "Zn -2.271 1.311 0.939", "Zn 0.000 0.000 -2.797", "Se 2.015 3.512 -0.007", "Se 4.049 -0.011 -0.007", "Se -2.034 -3.501 -0.007", "Se 2.034 -3.501 -0.007", "Se -4.049 -0.011 -0.007", "Se -2.015 3.512 -0.007", "Se -2.037 -1.176 -3.305", "Se 0.000 2.353 -3.305", "Se 2.038 -1.176 -3.305", "Se 2.016 1.164 3.326", "Se 0.000 -2.327 3.326", "Se -2.016 1.164 3.326"]}, "run_times": ["r²SCAN relaxation of the perfect crystal, in the DFT code (2 atoms): 9 s on 8 vCPUs (AMD EPYC).", "r²SCAN relaxation of a fault, with single points of it and of the perfect crystal, in the DFT code, 2 runs (20 to 44 atoms): 309 to 900 s each on 16 vCPUs (Intel Xeon).", "a search of a guest's sites and forms on the learned potential PET-MAD (240 atoms): 81 s on 16 vCPUs (AMD EPYC).", "r²SCAN runs of the wide cell without a guest, in the DFT code, 2 runs (240 atoms): 65 to 770 s each on 16 vCPUs (Intel Xeon).", "r²SCAN relaxation and single point of a guest at one site, in the DFT code, 5 runs (240 atoms): 1,144 to 3,463 s each on 16 vCPUs (AMD EPYC, Intel Xeon).", "HSE06 single points on r²SCAN's structures, in the DFT code (240 atoms): 116 s on one H100.", "PBEsol search for the perfect crystal's volume, in the DFT code (2 atoms): 4 s on 8 vCPUs (AMD EPYC).", "PBEsol single points on r²SCAN's structures, in the DFT code, 3 runs (240 atoms): 381 to 714 s each on 16 vCPUs (AMD EPYC 9755, Intel Xeon 6975P-C)."]}